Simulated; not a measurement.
{"formula": "Y5Si4", "space_group": "P4_12_12", "property": "Bader charges", "method": {"name": "r²SCAN, with Bader's analysis of the density", "program": "our DFT code", "known_error": "In our tests on over 100 crystals, our DFT code's and VASP's mean charges of an element differed by 0.01 e in the median, and by about 0.3 e at most, in perchlorates, where our DFT code's match a calculation with all the electrons."}, "notes": ["Sites are numbered by element in the order of the structure's list, and are given only where an element's atoms differ by 0.05 e or more.", "A Bader charge is not an oxidation state: in a salt it's usually smaller, and in an alloy it also counts how the atoms share the space.", "Our own script averages the atoms' charges, and gives any maximum of the density on a bond between two like atoms of a non-metal or metalloid to those atoms.", "Electrons between the atoms, as in an electride, count as an atom's unless the density has a maximum there."], "caution": "The crystal's structure or ground state is in some doubt; see the notes after the results.", "values": {"mean_charges_e": {"Y": 1.53, "Si": -1.92}, "charges_of_unlike_sites_e": {"Y1": 1.49, "Y2": 1.57, "Y3": 1.52, "Si1": -1.89, "Si2": -1.94}, "mean_basin_volumes_Å3": {"Y": 17.2, "Si": 31.1}}, "structure": {"cell": {"a": 7.682, "c": 14.254}, "sites": [["Y", "4a", 0.1849, 0.1849, 0], ["Y", "8b", 0.0093, 0.6323, 0.7052], ["Y", "8b", 0.0132, 0.1352, 0.6232], ["Si", "8b", 0.0655, 0.2917, 0.8105], ["Si", "8b", 0.1615, 0.8004, 0.9407]], "relaxed_in": "r²SCAN", "starting_structure": "a guess, made by putting other elements into another crystal's structure, and relaxing or resizing it with learned potentials"}, "ground_state": {"method": "r²SCAN", "program": "our DFT code", "energy_above_hull_meV_per_atom": 11, "magnetic_order": "ferromagnetic", "kind_of_order_is_decided_in_this_method": false}, "notes_on_the_results": {"notes": ["The remaining notes are on the crystal's structure and ground state.", "The magnetic order is undecided, since the lowest states are too close to rank with confidence. DFT often gives a metal weak moments that the real one lacks, so this one's may not be real."]}, "run_times": {"this_property": ["Our DFT code, r²SCAN single point with Bader charges (36 atoms, 128 k-points, spin-polarised): 5.8 min on 16 vCPUs (AMD EPYC)."]}}